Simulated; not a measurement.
{"formula": "Rb2GdIrO6", "space_group": "Fm-3m", "property": "plasma frequency and Fermi velocity", "method": {"name": "r²SCAN", "program": "The DFT code and BoltzTraP2 26.3.1", "known_error": "In our tests on 28 metals, its plasma frequencies missed the measured ones by 13% in the median and were mostly too high, most of all in the magnets Fe and FeSn, at 1.7 and 2.6 times the measured."}, "notes": ["BoltzTraP2 interpolated the bands from 213 irreducible k-points. The sums over the Fermi surface are at 300 K, without spin–orbit coupling, averaged over magnetic domains. The plasma frequency is Drude's, unscreened. All electrons are taken to have one mean free path λ, which isn't calculated. Correlations that make electrons heavier are left out.", "These are the figures of the magnetic order that is given, and can change much with that order.", "The remaining notes are on the crystal's structure and ground state.", "Without a U, r²SCAN can turn an insulating oxide or halide with moments into a metal.", "The magnetic orders were compared without spin–orbit coupling, which is strong on Ir, and can change which is lowest.", "r²SCAN can give a metal moments that are too large, or that the real one lacks, and can choose the wrong order."], "caution": "The crystal's structure or ground state is in some doubt; see the notes after the results.", "values": {"plasma_frequency_eV": 1.33, "rms_fermi_velocity_1e5_m_per_s": 1.35, "resistivity_times_mean_free_path_1e-16_ohm_m2": 39.6}, "structure": {"cell": {"a": 8.38}, "sites": [["Rb", "8c", 0.25, 0.25, 0.25], ["Gd", "4a", 0, 0, 0], ["Ir", "4b", 0.5, 0.5, 0.5], ["O", "24e", 0.2733, 0, 0]], "relaxed_in": "r²SCAN", "starting_structure": "a guess, made by putting other elements into another crystal's structure, and relaxing or resizing it with learned potentials"}, "ground_state": {"method": "r²SCAN", "program": "dft", "energy_above_hull_meV_per_atom": 5, "magnetic_order": "antiferromagnetic", "kind_of_order_is_decided_in_this_method": false}, "notes_on_the_results": {"notes": ["On their own k-mesh, these sums have 0.55 states per eV and atom at the Fermi level.", "The remaining notes are on the crystal's structure and ground state.", "The magnetic order is undecided, since the lowest states are too close to rank with confidence.", "The Ir ions lie on a symmetry axis and, by a rough count from the net moment, may have their d level partly filled. Uniform strains that split it led to no clearly lower state, but no run started from a Jahn–Teller distortion that alternates from ion to ion. So r²SCAN could have missed a gap that needs such a distortion, or an order of the orbitals or charges."]}, "run_times": {"this_property": ["r²SCAN single point with band energies, 5 runs (20 atoms, 432 k-points, spin-polarised): from 40 s (bands at 35 k-points) to 3.5 min (bands at 320 k-points) on 16 vCPUs (Intel Xeon), summing to 8.0 min.", "BoltzTraP2, band interpolation and Boltzmann transport, 3 runs (20 atoms, 8 bands): from 4 s (35 irreducible k-points) to 6 s (213 irreducible k-points) on 4 vCPUs (AMD EPYC), summing to 14 s.", "Together these used 2.1 vCPU-hours."]}}